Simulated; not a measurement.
{"formula": "CaCu6Sb2", "space_group": "P4/mmm", "property": "orbital make-up of the electronic states", "method": {"name": "r²SCAN, with Löwdin's projections of the states", "program": "our DFT code", "known_error": "In our tests on 61 crystals, our DFT code and VASP agreed within 0.05 eV on a centre and 1 point on a share nine times in ten, but another choice of orbitals often changes a share by 10 to 60% of itself, and typically moves a centre by 0.1 eV, or by 0.3 for an early metal's d and 0.7 for a metal's p."}, "notes": ["Our DFT code projects the states on free atoms' orbitals, made orthogonal by Löwdin's method, and our own script averages over energy, so counts and shares are approximate.", "A shell's centre is the mean energy of the middle 80% of its filled states, over all its element's atoms, and its marks are the means around their 10% and 90% points. Its count includes its share of the bonds, so a formally empty shell has one too.", "Energies are from the Fermi level, and states are counted down to −12 eV, or −17 for Sb 5s and Sb 5p. A shell may have gaps between its marks, so its centre is a mean and needn't be a level. Weight in a distant band can pull a mark far out, and the centre too.", "Densities of states are of both spins, and are converged to about 5%, except beside narrow peaks and in dips. Those at the Fermi level are averaged over about 0.1 eV, so beside a steep edge they take in its tail.", "The rest of the states lies in shells that aren't named, such as most elements' outer s, or in no orbital, as between the atoms. Most metals' empty p shells aren't projected on, so their neighbours' counts and shares take in part of that weight.", "The empty d shell of Ca is projected on for the shares, and not for the counts.", "The d shell of Ca is wide enough to take in part of the neighbours' states, so its weight at the Fermi level can be too high.", "These states are calculated without spin–orbit coupling, which would split Sb 5p."], "values": {"filled_shells": {"Cu 3d": {"electrons_per_atom": 9.8, "centre_eV": -3.04, "lower_mark_eV": -4.4, "upper_mark_eV": -1.9}, "Sb 5s": {"electrons_per_atom": 1.8, "centre_eV": -9.72, "lower_mark_eV": -11.2, "upper_mark_eV": -3.6}, "Sb 5p": {"electrons_per_atom": 4.2, "centre_eV": -3.31, "lower_mark_eV": -5.9, "upper_mark_eV": -0.7}}, "states_at_the_fermi_level_per_eV_per_atom": 0.31, "mean_states_per_eV_per_atom_in_ranges_from_the_fermi_level": {"−1.5 to 0 eV": 0.44, "−0.3 to 0 eV": 0.3, "0 to 0.3 eV": 0.3, "0 to 1.5 eV": 0.26}, "shares_at_the_fermi_level_percent": {"Sb 5p": 33, "Cu 3d": 23, "Ca 3d": 8, "Sb 5s": 2, "the rest": 34}, "states_at_the_fermi_level_per_eV_per_atom_of_its_element": {"Ca 3d": 0.23, "Cu 3d": 0.1, "Sb 5s": 0.032, "Sb 5p": 0.45}}, "structure": {"cell": {"a": 4.198, "c": 8.9}, "sites": [["Ca", "1a", 0, 0, 0], ["Cu", "1b", 0, 0, 0.5], ["Cu", "1d", 0.5, 0.5, 0.5], ["Cu", "4i", 0, 0.5, 0.3507], ["Sb", "2h", 0.5, 0.5, 0.1797]], "relaxed_in": "r²SCAN", "starting_structure": "a guess, made by putting other elements into a known structure and scaling its cell"}, "ground_state": {"method": "r²SCAN", "program": "our DFT code", "energy_above_hull_meV_per_atom": 96, "magnetic_order": "none"}, "notes_on_the_results": {"notes": ["Within 1.5 eV of the Fermi level the density of states, per eV and atom and averaged over about 0.1 eV, is highest (0.83) at the lower end of that range. Within 1.5 eV of the Fermi level it is lowest (0.22) at +1.35 eV."]}, "run_times": {"this_property": ["Our DFT code, r²SCAN single point with density of states, 2 runs (9 atoms, 324 k-points, 2,048-point k-mesh for the density of states): 18 s each on 16 vCPUs (AMD EPYC).", "Of these, the runs added for the analysis of the shells (methods run: r²SCAN) used 4.8 vCPU-minutes.", "Of these, the runs added for the analysis of the Fermi level (methods run: r²SCAN) used 4.8 vCPU-minutes.", "A calculation may also rest on runs that weren't added for it."]}}